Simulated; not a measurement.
{"material": "Fm-3m TiC(100) on Fm-3m SnF₃(100)", "family": "metals on semiconductors and insulators", "design": {"substrate": "SnF3", "film": "TiC", "fit": 1}, "method": "One abrupt interface between two stoichiometric slabs in vacuum, at 0 K, with the film strained to the substrate. Indices are on the axes of each space group's standard setting. Each crystal was relaxed beforehand in r²SCAN+rVV10 in VASP. The learned potential PET-MAD ranked its faces and endings, and with D3 chose the arrangement, and but for magnetic metals and some other magnets set the film's thinning and inner displacements and each slab's far face, which DFT holds as they are. r²SCAN+rVV10 in our DFT code (PAW, 480 eV, dipole correction) relaxed up to 6 Å on each side of the interface, and the same atoms of each slab alone, for up to three pairs of endings. The values are those of the pair with the highest work of separation less the cost of its two cuts, which is the potential's less what the bare slabs gain in DFT. Band edges are those of the unstrained bulk crystals in HSE06, plus any spin–orbit shift from r²SCAN in VASP, lined up by the atoms' potentials in each slab's middle, and followed to the interface along any field there.", "check_against_measurements": {"summary": "The barriers were compared with published measurements on 249 pairs, whatever face was measured and with a pair's two barriers related by its measured gap, and were 0.45 eV off for electrons and 0.53 for holes (root mean square), with the largest misses on wide gaps. Their differences between two substrates under one metal beat predicting none, though for electrons only narrowly without the gaps of over 5 eV, but those between two metals on one substrate didn't: they were 0.44 eV off against 0.38, though 70% of those measured at 0.2 eV or more had the right sign. The works were compared with those of 62 pairs, mostly from liquid drops on ceramics or glass and then raised by 28% (the median by which the solid metals' calculated surface energies exceed their liquids' measured surface tensions), and were 0.76 J/m² too high on average, most of all on nitrides, SiC and diamond, and their differences were worse than predicting none (1.04 against 0.54 J/m²). The dipole is unchecked. Where two metals' barriers were calculated to differ by 0.65 eV or more, the measured difference was typically a third of that, so a ranking of metals is the calculation's, and may not hold in real contacts. The 25 electron barriers that were calculated at 0.6 eV or less, with 1.5 eV or more for holes, were 0.5 eV too low on average. About a fifth of the library was added after this comparison: most of its magnets, ordered alloys and semimetals, every crystal of over 24 atoms, and those with Pr, Nd or a noble gas. Eleven electron barriers with those metals, seven of them Cr's, were then 0.77 eV off, or 0.43 without Cr on BN, which was 2.2 eV too low. Three more were stopped unfinished.", "properties": {"electron barrier": {"bar": "missed, with an error in a change of substrate of 0.63 eV, against a bar of 0.40 and 1.31 for predicting no change", "least_change_taken_as_resolved": "0.65 eV"}, "hole barrier": {"bar": "missed, with an error in a change of substrate of 0.80 eV, against a bar of 0.40 and 1.71 for predicting no change", "least_change_taken_as_resolved": "0.8 eV"}}, "failed": {"a barrier's change between two metals on one substrate": "an error of 0.44 eV, against a bar of 0.40 and 0.38 for predicting no change", "work of separation": "an error in a change of 1.04 J/m², against a bar of 0.45 and 0.54 for predicting no change"}}, "warnings": ["Nothing tests how far the two crystals would react in time, or whether this interface could be grown. Other faces, endings or oxygen contents can give very different values."], "caution": "Some of these results are doubtful; see the notes after them.", "substrate": {"formula": "SnF3", "space_group": "Fm-3m", "lattice_lengths_A": [8.683, 8.683, 8.683], "face": "(100)", "cells_in_the_ending": 1, "outer_planes_before_relaxing": "F, Sn₂F₄ at 2.0 Å", "on_the_relaxed_bare_face": "each element's outermost atom lies at a depth of 0.0 Å for F and 1.7 Å for Sn", "hse06_gap_eV": 3.97, "r2scan_rvv10_gap_without_spin_orbit_coupling_eV": 3.2, "spin_orbit_coupling_included": true, "bare_ionisation_energy_eV": 8.16, "bare_electron_affinity_eV": 4.19}, "film": {"formula": "TiC", "space_group": "Fm-3m", "lattice_lengths_A": [4.326, 4.326, 4.326], "face": "(100)", "cells_in_the_ending": 1, "outer_planes_before_relaxing": "TiC, TiC at 2.2 Å", "on_the_relaxed_bare_face": "each element's outermost atom lies at a depth of 0.0 Å for C and 0.1 Å for Ti", "note": "The lattice lengths are the unstrained crystal's, and the bare levels the strained film's.", "bare_work_function_eV": 4.62}, "fit": "4 cells of TiC(100) on 1 of SnF₃(100), with [01-1] along [011], in 37.7 Å² and 88 atoms; the film is strained by +0.4% and +0.4% in the plane and +0.0% along its normal", "values": {"electron_barrier_eV": 2.14, "hole_barrier_eV": 1.83, "work_of_separation_J_per_m2": 1.17, "shortest_distance_across_A": 2.1, "interface_dipole_eV": -1.71}, "standard_errors": {}, "definitions": {"electron_barrier_eV": "The substrate's conduction edge less the Fermi level.", "hole_barrier_eV": "The Fermi level less the substrate's valence edge.", "work_of_separation_J_per_m2": "The energy to part the interface into two relaxed slabs, with the film still strained.", "shortest_distance_across_A": "The shortest distance between an atom of the substrate and one of the film.", "interface_dipole_eV": "How far joining raises the film's levels against the substrate's, from where a common vacuum level puts them."}, "search": ["the learned potential PET-MAD, with D3's dispersion, relaxed 32 placings, and has a work of separation of 1.25 J/m² for this one", "SnF₃ ends, before relaxing and in one cell of its face, in F, Sn₂F₄ at 2.0 Å", "TiC ends, before relaxing and in one cell of its face, in TiC, TiC at 2.2 Å"], "other_endings": [], "bonding": "shortest distance across 2.10 Å (Ti–F, the film's atom first); contacts within 1.17 times their covalent radii and 0.7 Å of both atoms' shortest: Ti–F 10.6 per nm² at 2.10–2.11 Å, C–Sn 2.7 per nm² at 2.28 Å", "structure": {"cell_A": [[6.14, 0.0, 0.0], [0.0, 6.14, 0.0], [0.0, 0.0, 44.8]], "symbols": "F Sn Sn F F F F F F Sn Sn F F F F F F Sn Sn F F F F F F Sn Sn F F F F F F Sn Sn F F F F F Ti C Ti C Ti C Ti C Ti C Ti C Ti C Ti C Ti C Ti C Ti C Ti C Ti C Ti C Ti C Ti C Ti C Ti C Ti C Ti C Ti C Ti C Ti C Ti C", "substrate_atoms": 40, "positions_from_the_learned_potential_A": [[6.09, 0.2, 6.61], [6.13, 5.79, 8.44], [3.08, 2.63, 8.29], [4.72, 1.02, 8.94], [1.42, 4.4, 8.23], [4.71, 4.39, 8.26], [1.4, 1.03, 8.9], [0.01, 5.29, 10.36], [3.07, 3.05, 10.43], [3.07, 3.07, 12.46], [6.14, 0.0, 12.46], [1.67, 4.47, 12.46], [4.47, 1.67, 12.46], [1.67, 1.67, 12.46], [4.47, 4.47, 12.46], [3.07, 3.07, 14.44], [6.14, 0.0, 14.82], [0.0, 0.0, 16.8], [3.07, 3.07, 16.8], [4.74, 1.4, 16.8], [1.4, 4.74, 16.8], [4.74, 4.74, 16.8], [1.4, 1.4, 16.8], [0.0, 0.0, 18.79], [3.07, 3.07, 19.16], [3.07, 3.07, 21.14], [0.0, 0.0, 21.14], [1.67, 4.47, 21.14], [4.47, 1.67, 21.14], [1.67, 1.67, 21.14], [4.47, 4.47, 21.14], [3.08, 3.03, 23.13], [0.19, 5.05, 23.27], [0.06, 3.84, 24.85], [3.07, 0.87, 24.25], [4.61, 5.29, 25.26], [1.73, 2.17, 25.3], [5.99, 2.45, 23.49], [1.66, 5.38, 25.32], [4.31, 2.17, 25.41], [0.03, 0.66, 38.09], [4.63, 2.2, 38.19], [4.63, 2.2, 36.01], [0.03, 0.66, 36.02], [0.03, 0.67, 33.87], [4.64, 2.2, 33.87], [4.63, 2.2, 31.71], [0.03, 0.66, 31.72], [0.03, 0.66, 29.57], [4.65, 2.2, 29.55], [4.62, 2.17, 27.41], [0.03, 0.66, 27.46], [3.1, 0.66, 38.09], [1.56, 2.2, 38.19], [1.56, 2.2, 36.01], [3.1, 0.66, 36.02], [3.1, 0.67, 33.87], [1.57, 2.2, 33.87], [1.57, 2.2, 31.71], [3.1, 0.66, 31.71], [3.1, 0.66, 29.58], [1.56, 2.2, 29.54], [1.59, 2.17, 27.43], [3.11, 0.65, 27.42], [0.03, 3.73, 38.09], [4.63, 5.27, 38.19], [4.63, 5.27, 36.01], [0.03, 3.73, 36.02], [0.03, 3.74, 33.87], [4.64, 5.27, 33.87], [4.63, 5.27, 31.71], [0.03, 3.73, 31.69], [0.03, 3.74, 29.61], [4.65, 5.25, 29.54], [4.62, 5.29, 27.39], [0.04, 3.72, 27.07], [3.1, 3.73, 38.09], [1.56, 5.27, 38.19], [1.56, 5.27, 36.01], [3.1, 3.73, 36.02], [3.1, 3.74, 33.87], [1.57, 5.27, 33.87], [1.57, 5.27, 31.71], [3.1, 3.73, 31.72], [3.1, 3.74, 29.56], [1.56, 5.26, 29.55], [1.61, 5.3, 27.39], [3.1, 3.74, 27.45]], "relaxed_positions_A": [[6.09, 0.2, 6.61], [6.13, 5.79, 8.44], [3.08, 2.63, 8.29], [4.72, 1.02, 8.94], [1.42, 4.4, 8.23], [4.71, 4.39, 8.26], [1.4, 1.03, 8.9], [0.01, 5.29, 10.36], [3.07, 3.05, 10.43], [3.07, 3.07, 12.46], [6.14, 0.0, 12.46], [1.67, 4.47, 12.46], [4.47, 1.67, 12.46], [1.67, 1.67, 12.46], [4.47, 4.47, 12.46], [3.07, 3.07, 14.44], [6.14, 0.0, 14.82], [0.0, 0.0, 16.8], [3.07, 3.07, 16.8], [4.74, 1.4, 16.8], [1.4, 4.74, 16.8], [4.74, 4.74, 16.8], [1.4, 1.4, 16.8], [0.0, 0.0, 18.79], [3.07, 3.07, 19.16], [3.07, 3.07, 21.14], [0.0, 0.0, 21.14], [1.67, 4.47, 21.14], [4.47, 1.67, 21.14], [1.67, 1.67, 21.14], [4.47, 4.47, 21.14], [3.07, 3.05, 23.12], [0.01, 5.48, 23.42], [0.01, 3.96, 24.79], [3.08, 0.99, 24.35], [4.48, 5.14, 25.19], [1.54, 2.32, 25.18], [6.16, 2.92, 23.17], [1.67, 5.13, 25.19], [4.61, 2.32, 25.18], [0.01, 0.73, 37.95], [4.61, 2.26, 38.05], [4.61, 2.26, 35.86], [0.01, 0.73, 35.88], [0.01, 0.73, 33.72], [4.61, 2.26, 33.73], [4.61, 2.26, 31.57], [0.01, 0.73, 31.57], [0.01, 0.73, 29.41], [4.62, 2.26, 29.4], [4.6, 2.25, 27.29], [0.01, 0.71, 27.28], [3.08, 0.73, 37.95], [1.54, 2.26, 38.05], [1.54, 2.26, 35.86], [3.08, 0.73, 35.88], [3.08, 0.73, 33.72], [1.54, 2.26, 33.73], [1.54, 2.26, 31.57], [3.08, 0.73, 31.55], [3.08, 0.73, 29.44], [1.54, 2.26, 29.4], [1.56, 2.25, 27.29], [3.08, 0.73, 27.17], [0.01, 3.8, 37.95], [4.61, 5.33, 38.05], [4.61, 5.33, 35.86], [0.01, 3.8, 35.88], [0.01, 3.8, 33.72], [4.61, 5.33, 33.73], [4.62, 5.33, 31.57], [0.01, 3.8, 31.54], [0.01, 3.8, 29.43], [4.62, 5.33, 29.4], [4.59, 5.35, 27.28], [0.01, 3.8, 27.06], [3.08, 3.8, 37.95], [1.54, 5.33, 38.05], [1.54, 5.33, 35.86], [3.08, 3.8, 35.88], [3.08, 3.8, 33.72], [1.54, 5.33, 33.73], [1.54, 5.33, 31.57], [3.08, 3.8, 31.58], [3.08, 3.8, 29.42], [1.54, 5.33, 29.4], [1.57, 5.34, 27.28], [3.08, 3.78, 27.33]], "largest_force_eV_per_A": 0.184}, "notes_on_the_results": {"known_limit": "Against measurements of liquid metals on crystals with a gap, this method's works of separation did worse than predicting no change. They are those of ideal, clean faces, and can be many times the measured ones, above all on diamond, SiC and nitrides. Our DFT code often warns that a k-mesh, which is shifted off Γ, lacks the crystal's symmetry. For 107 bulk crystals with that warning, the HSE06 gaps were within 0.1 eV of VASP's. Its effect on the slabs is untested. ", "warnings": ["The joined cell has rearranged, moving an atom of F in SnF₃ by 4.7 Å, and another search could end elsewhere."]}, "run_times": ["structure search with the learned potential PET-MAD and D3 (88 atoms): 279 s on 16 vCPUs (Intel Xeon).", "r²SCAN+rVV10 potentials and edges of a bulk crystal in our DFT code (8 atoms): 5 s on 16 vCPUs (AMD EPYC).", "HSE06 band edges of a bulk crystal in our DFT code (8 atoms): 7 s on 16 vCPUs (AMD EPYC).", "r²SCAN+rVV10 relaxation of a slab in our DFT code, 3 runs (40 to 88 atoms): 49 to 1,383 s each on 16 vCPUs (AMD EPYC, Intel Xeon).", "r²SCAN+rVV10 single point of a slab in our DFT code, 3 runs (40 to 88 atoms): 41 to 142 s each on 16 vCPUs (Intel Xeon)."]}